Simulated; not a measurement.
{"reaction": "NbCl5 + H2O2 → Nb(OOH)Cl4 + HCl", "what": "Protolysis in the gas: the OOH of H2O2 takes the place of Cl on Nb, and that leaves with its H.", "about": "One reaction of two uncharged molecules in the gas. The first is a precursor for atomic layer or chemical vapour deposition, a fragment of one or the product of its earlier exchanges, and the other a co-reactant, etchant, by-product or radical that it may meet. Such reactions run where doses overlap, and are only analogues of those on a surface. The reaction was listed by rule, so the same pair may react faster in another way, and its molecules may never have been made. Each is taken as a monomer, though some, such as BH3 and many of Al's, dimerise. Formulas show which atoms are joined, and no multiple bonds.", "method": {"program": "PySCF 2.15.1, in Gaussian basis sets with density fitting. Elements beyond Kr have scalar-relativistic core potentials, and lighter ones no relativity.", "search": "The learned potential OrbMol-v2 searched each molecule's shapes, conformers and spins. It sought the path from random guesses with the bonds half made, and by drawing the free molecules together, and followed each saddle down on both sides. Isomers of one complex are taken to interconvert freely.", "structures": "The lowest few forms of each molecule and the lowest path's saddles were relaxed in ωB97X-D3(BJ), in def2-TZVP with def2-SVP on C and H. So were that path's intermediates, and the reactants' complex and the deepest one where the potential binds them by over 34 kJ/mol, in one whole spin. That functional also gave the harmonic vibrations (by finite differences), the dipoles, the Mayer bond orders and the Hirshfeld charges, whose free atoms are spherical, spin-restricted Hartree–Fock ones.", "energies": "Single points on those structures in def2-TZVPD, with no counterpoise correction. ωB97M-V is the main method, and each molecule has the spin that is lowest in it. Open shells are unrestricted, and so is a singlet saddle, pair's complex or molecule with a partly filled d shell, where ωB97X-D3(BJ) finds that lower. Those states were tested for stability only in that functional, from which the others start. The d⁰ molecules of Cr, Ru and Os were tested too, unless a doubt says otherwise, but are taken as open shells only where all four functionals prefer that by 8 kJ/mol or more, since exact exchange favours it. Other singlet molecules are restricted and untested. r²SCAN has no exact exchange, and usually puts barriers too low. Spin–orbit coupling is left out, but for the levels of free O, OH and halogen atoms, which are from separate first-order PBE0 runs in our DFT code.", "CCSD(T)": "On restricted Hartree–Fock orbitals with a frozen core, in def2-TZVPP, plus MP2's change on going to def2-QZVPP. It isn't extrapolated to a complete basis. Transition metals' outer s and p shells, and the d shells of Ga to Br and In to I, are correlated in these valence bases with no counterpoise correction, which overbinds their saddles and complexes (by up to 26 kJ/mol, or 39%, in a few tests in MP2).", "thermal_terms": "Ideal gases at 1 bar, of rigid rotors with unscaled harmonic vibrations, each in one conformer. The entropy of modes under about 100 cm⁻¹ is damped by Grimme's formula. All the methods share these terms.", "rates": "Transition-state theory from the free reactants over each saddle, with Eckart's tunnelling. That is in series with their meeting, as hard spheres 5 Å across, and with the products' parting, by detailed balance with such a meeting (or for a single product, with its falling apart at kT/h). They're forward rates, in the limit of high pressure, with any complex in a steady state. An error of 10 kJ/mol changes one eightfold at 300 °C. The shared entropies' error can be tenfold too, and isn't in the spread."}, "known_errors": ["Against measurements on small molecules, ωB97M-V missed three of our five marks. Its reaction enthalpies are off by 7 kJ/mol on average (8%) in 27 cases with no transition metal, which passed, and by 20 (24%) in 14 with one, which missed. Its 16 rates of abstraction are off threefold on average, which passed. Its 12 other rates are off twentyfold, and their changes between like cases by 106%, which missed. The worst are its only two of transition metals: Ti(NMe2)4 with NH3 is ten million times too slow, for no known reason, and Fe(CO)4 with H2, which changes spin, 20,000 times too fast. Its 20 activation energies are off by 7 kJ/mol (42%), which missed. In that order CCSD(T), which lacks that Ti case, is off by 6%, 16%, elevenfold, eightfold and 21%. Four more cases have no calculated rate. Nearly all the rates are of silanes and germanes, and none is of Mo, W, Ru, Rh or Ir, nor of an exchange between centres, a silylation, an addition to an oxo or a transfer of O.", "In 47 random cases with a rate, most of them small, a separate search from other random starts gave one over ten times higher in 1 (2%), by 300,000 times, and over ten times lower in 2.", "DFT refines only the potential's lowest saddle for a stage, unless that fails. "], "molecules": {"NbCl5": {"spin": "singlet", "reacting_bonds": ["Nb–Cl 2.30 Å, order 1.13"], "charges_e": ["Nb +0.74"], "dipole_D": 0.02, "symmetry_number": 6}, "H2O2": {"spin": "singlet", "reacting_bonds": ["H–O 0.97 Å, order 0.98"], "dipole_D": 1.85, "symmetry_number": 2}, "Nb(OOH)Cl4": {"spin": "singlet", "reacting_bonds": ["Nb–O 1.95 Å, order 0.91; summed over that group's 2 donor atoms, 1.31"], "charges_e": ["Nb +0.75"], "dipole_D": 2.77, "symmetry_number": 1}, "HCl": {"spin": "singlet", "reacting_bonds": ["H–Cl 1.28 Å, order 0.99"], "dipole_D": 1.26, "symmetry_number": 1}}, "reaction_enthalpy_at_298_K_kJ_mol": {"ωB97M-V": -29.2, "PW6B95-D3(BJ)": -22.5, "PBE0-D3(BJ)": -19.2, "r²SCAN-D4": -33.3, "CCSD(T)": -31.6, "range": "14.1 kJ/mol, 52% of their mean size", "signs": "agree"}, "of_which_zero_point_kJ_mol": -6.7, "reaction_entropy_at_298_K_J_mol_K": -17.0, "ωB97M-V_reaction_free_energy_at_1_bar_kJ_mol": {"100 °C": -23.0, "200 °C": -21.6, "300 °C": -20.4, "400 °C": -19.3}, "paths": [{"whole_spin": "singlet", "tries": 216, "path": "The lowest found. A lower one may exist.", "stages": [{"saddle_between": "the reactants' complex and the products' complex, by descents in DFT", "imaginary_mode_cm-1": "679i", "enthalpy_over_the_free_reactants_at_298_K_kJ_mol": {"ωB97M-V": 14.3, "PW6B95-D3(BJ)": 17.6, "PBE0-D3(BJ)": 11.6, "r²SCAN-D4": -2.7, "CCSD(T)": 17.0, "range": "20.3 kJ/mol, 161% of their mean size", "signs": "differ"}, "of_which_zero_point_kJ_mol": -8.8, "entropy_at_298_K_J_mol_K": -158.7, "parting": ["Nb–Cl 2.71 Å, order 0.54", "H–O 1.36 Å, order 0.26"], "forming": ["Nb–O 2.05 Å, order 0.69; summed over that group's 2 donor atoms, 0.77", "H–Cl 1.44 Å, order 0.65"], "charge_on_the_first_reactants_atoms_e": 0.05, "structure_Å": "Nb 0.00 0.00 0.00; Cl 0.45 2.66 -0.15; Cl -1.96 0.55 -1.15; Cl 2.10 -0.08 0.88; Cl -0.24 -2.20 -0.28; Cl -0.97 0.44 1.99; O 0.43 0.12 -2.95; H -0.51 0.39 -2.93; O 0.93 0.61 -1.72; H 0.82 1.91 -1.32"}], "lowest_complexes_found": [{"what": "the reactants' complex", "enthalpy_over_the_free_reactants_at_298_K_kJ_mol": {"ωB97M-V": -63.5, "PW6B95-D3(BJ)": -58.8, "PBE0-D3(BJ)": -57.4, "r²SCAN-D4": -62.8, "range": "6.1 kJ/mol, 10% of their mean size", "signs": "agree"}, "entropy_at_298_K_J_mol_K": -151.0, "parting": ["Nb–Cl 2.36 Å, order 1.01", "H–O 0.98 Å, order 0.93"], "forming": ["Nb–O 2.36 Å, order 0.31; summed over that group's 2 donor atoms, 0.34", "H–Cl 2.28 Å, order 0.07"], "charge_on_the_first_reactants_atoms_e": -0.12}]}], "rates": {"°C": [100, 200, 300, 400], "log10_rate_constant_cm3_per_molecule_and_s": {"ωB97M-V": [-16.6, -16.0, -15.6, -15.3], "PW6B95-D3(BJ)": [-17.0, -16.4, -15.9, -15.5], "PBE0-D3(BJ)": [-16.2, -15.7, -15.3, -15.0], "r²SCAN-D4": [-14.4, -14.3, -14.2, -14.0], "CCSD(T)": [-17.0, -16.3, -15.8, -15.5], "range": [2.6, 2.1, 1.7, 1.5]}, "ωB97M-V_log10_chance_per_collision": [-7.2, -6.7, -6.3, -6.0], "ωB97M-V_limited_at_300_°C_by": "a saddle", "ωB97M-V_tunnelling_factor_at_the_highest_saddle": [1.4, 1.2, 1.1, 1.1]}, "run_times": ["search over shapes, conformers and spins, with the learned potential OrbMol-v2, 4 runs (2 to 8 atoms): 10 to 30 s each on 4 vCPUs (AMD EPYC).", "ωB97X-D3(BJ) relaxations and vibrations, and single points in four functionals, in PySCF, 2 runs (6 to 8 atoms): 462 to 1,367 s each on 8 vCPUs (AMD EPYC).", "ωB97X-D3(BJ) relaxations and vibrations, and single points in four functionals, in PySCF, 2 runs (2 to 4 atoms): 8 to 23 s each on 4 vCPUs (AMD EPYC).", "search for a reaction's path, with the learned potential OrbMol-v2, 2 runs (10 atoms): 207 to 254 s each on 16 vCPUs (AMD EPYC, Intel Xeon).", "ωB97X-D3(BJ) saddle search and vibrations, and single points in four functionals, in PySCF (10 atoms): 1,685 s on 16 vCPUs (AMD EPYC).", "ωB97X-D3(BJ) relaxation of a complex, its vibrations, and single points in four functionals, in PySCF (10 atoms): 692 s on 16 vCPUs (AMD EPYC).", "CCSD(T) in a triple-zeta basis, and MP2 in that and a quadruple-zeta one, in PySCF, 3 runs (6 to 10 atoms): 583 to 3,732 s each on 16 vCPUs (AMD EPYC).", "CCSD(T) in a triple-zeta basis, and MP2 in that and a quadruple-zeta one, in PySCF, 2 runs (2 to 4 atoms): 4 to 10 s each on 4 vCPUs (AMD EPYC)."]}